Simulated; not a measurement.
{"material": "P-4m2 HgCdTe₂(001) [zincblende (100)] on P6₃/mmc InGaO₃(10-12)", "family": "junctions of semiconductors and insulators", "design": {"substrate": "InGaO3", "film": "HgCdTe2", "fit": 1}, "method": "One abrupt interface between two stoichiometric slabs in vacuum, at 0 K, with the film strained to the substrate. Indices are on the axes of each space group's standard setting. Each crystal was relaxed beforehand in r²SCAN+rVV10 in VASP. The learned potential PET-MAD ranked its faces and endings, and with D3 chose the arrangement, and but for magnetic metals and some other magnets set the film's thinning and inner displacements and each slab's far face, which DFT holds as they are. r²SCAN+rVV10 in our DFT code (PAW, 480 eV, dipole correction) relaxed up to 6 Å on each side of the interface, and the same atoms of each slab alone, for up to three pairs of endings. The values are those of the pair with the highest work of separation less the cost of its two cuts, which is the potential's less what the bare slabs gain in DFT. Band edges are those of the unstrained bulk crystals in HSE06, plus any spin–orbit shift from r²SCAN in VASP, lined up by the atoms' potentials in each slab's middle, and followed to the interface along any field there.", "check_against_measurements": {"summary": "The valence offsets were compared with published measurements on 103 pairs, whatever face was measured, and the conduction offsets on 40, many of them derived from measured gaps. They were 0.91 and 0.93 eV off (root mean square). Half of the valence offsets were within 0.38 eV, but 19 missed by over 1 eV, and the worst by 3.9 eV. Sorted afterwards, those with a face that is said to be made neutral by a partly filled plane, or with a warning of a field, did no better than predicting no change, and those with a gap of over 6 eV were about 1.2 eV off. The work and the dipole are unchecked. About a fifth of the library was added after this comparison: most of its magnets, ordered alloys and semimetals, every crystal of over 24 atoms, and those with Pr, Nd or a noble gas.", "properties": {"valence offset": {"bar": "missed, with a mean error in a change of 0.92 eV, against a bar of 0.35 and 1.76 for predicting no change", "least_change_taken_as_resolved": "0.95 eV"}, "conduction offset": {"bar": "missed, with a mean error in a change of 0.70 eV, against a bar of 0.35 and 1.42 for predicting no change", "least_change_taken_as_resolved": "0.95 eV"}}}, "warnings": ["Spin–orbit coupling may close or invert HgCdTe₂'s gap, which these edges don't allow for, so they may be out by a few tenths of an eV.", "Under this face, HgCdTe₂'s ordered cell has planes with unlike shares of Hg and Cd, where a random alloy's are alike. So its bare levels and the values belong to this ordering and ending, and needn't be the alloy's.", "HgCdTe₂ is a small ordered cell, which stands for a crystal whose mixed atoms are usually disordered. Its gap and band edges may differ from a random one's by a few tenths of an eV.", "Nothing tests how far the two crystals would react in time, or whether this interface could be grown. Other faces, endings or oxygen contents can give very different values."], "caution": "Some of these results are doubtful; see the notes after them.", "substrate": {"formula": "InGaO3", "space_group": "P6_3/mmc", "lattice_lengths_A": [3.322, 3.322, 12.027], "face": "(10-12)", "cells_in_the_ending": 1, "outer_planes_before_relaxing": "O₂, GaO at 0.9 Å, In₂ at 1.3 Å, GaO at 1.7 Å (the cut goes through a plane of O₄, and leaves it partly filled, with O₂)", "on_the_relaxed_bare_face": "each element's outermost atom lies at a depth of 0.0 Å for O, 0.9 Å for Ga and 1.0 Å for In", "hse06_gap_eV": 3.3, "r2scan_rvv10_gap_without_spin_orbit_coupling_eV": 2.19, "spin_orbit_coupling_included": true, "bare_ionisation_energy_eV": 9.21, "bare_electron_affinity_eV": 5.92}, "film": {"formula": "HgCdTe2", "space_group": "P-4m2", "lattice_lengths_A": [4.609, 4.609, 6.555], "face": "(001)", "cells_in_the_ending": 2, "outer_planes_before_relaxing": "Hg, Te₂ at 1.6 Å", "on_the_relaxed_bare_face": "each element's outermost atom lies at a depth of 0.0 Å for Hg, 0.1 Å for Te and 1.8 Å for Cd", "note": "The lattice lengths are the unstrained crystal's, and the bare levels the strained film's.", "hse06_gap_eV": 0.43, "r2scan_rvv10_gap_without_spin_orbit_coupling_eV": 0.29, "spin_orbit_coupling_included": true, "bare_ionisation_energy_eV": 5.12, "bare_electron_affinity_eV": 4.68}, "fit": "4 cells of HgCdTe₂(001) on 2 of InGaO₃(10-12), with [1-10] along [1-210], in 88.6 Å² and 204 atoms; the film is strained by +2.3% and +1.9% in the plane and −3.1% along its normal", "values": {"valence_offset_eV": 3.06, "conduction_offset_eV": 0.2, "work_of_separation_J_per_m2": 0.42, "shortest_distance_across_A": 2.55, "interface_dipole_eV": -1.03, "alignment": "staggered (type II), with the lower conduction edge in InGaO₃ and the higher valence edge in HgCdTe₂"}, "standard_errors": {"valence_offset_eV": 0.2, "conduction_offset_eV": 0.2, "interface_dipole_eV": 0.2}, "definitions": {"valence_offset_eV": "The film's valence edge less the substrate's.", "conduction_offset_eV": "The film's conduction edge less the substrate's.", "work_of_separation_J_per_m2": "The energy to part the interface into two relaxed slabs, with the film still strained.", "shortest_distance_across_A": "The shortest distance between an atom of the substrate and one of the film.", "interface_dipole_eV": "How far joining raises the film's levels against the substrate's, from where a common vacuum level puts them.", "standard_errors": "Rough allowances for tied endings, a field in a slab, charge in r²SCAN's bands or a semimetal's gap on the k-mesh. They aren't statistical, and leave out the method's own error."}, "search": ["the learned potential PET-MAD, with D3's dispersion, relaxed 32 placings, and has a work of separation of 0.51 J/m² for this one", "InGaO₃ ends, before relaxing and in one cell of its face, in O₂, GaO at 0.9 Å, In₂ at 1.3 Å, GaO at 1.7 Å (the cut goes through a plane of O₄, and leaves it partly filled, with O₂)", "HgCdTe₂(001) is made neutral by a partly filled outer plane, and ends, before relaxing and in 2 cells of its face, in Hg, Te₂ at 1.6 Å", "HgCdTe₂'s indices are on its ordered cell's axes, and its (001) is the (100) face of its parent zincblende"], "other_endings": [], "bonding": "shortest distance across 2.55 Å (Hg–O, the film's atom first); contacts within 1.17 times their covalent radii and 0.7 Å of both atoms' shortest: Te–In 1.1 per nm² at 3.17 Å", "structure": {"cell_A": [[6.643, 0.0, 0.0], [0.0, 13.332, 0.0], [0.0, 0.0, 56.0]], "symbols": "O O Ga O In In O Ga O O O O Ga O In In O Ga O O O O Ga O In In O Ga O O O O Ga O In In O Ga O O O O Ga O In In O Ga O O O O Ga O In In O Ga O O O O Ga O In In O Ga O O O O Ga O In In O Ga O O O O Ga O In In O Ga O O O O Ga O In In O Ga O O O O Ga O In In O Ga O O O O Ga O In In O Ga O O O O Ga O In In O Ga O O O O Ga O In In O Ga O O Hg Te Te Cd Cd Te Te Hg Hg Te Te Cd Cd Te Te Hg Hg Te Te Cd Cd Te Te Hg Hg Te Te Cd Cd Te Te Hg Hg Te Te Cd Cd Te Te Hg Hg Te Te Cd Cd Te Te Hg Hg Te Te Cd Cd Te Te Hg Hg Te Te Cd Cd Te Te Hg", "substrate_atoms": 140, "positions_from_the_learned_potential_A": [[1.64, 6.36, 6.73], [1.66, 2.35, 7.01], [0.0, 2.12, 7.68], [6.64, 10.96, 7.5], [6.63, 5.93, 7.77], [1.66, 12.19, 8.15], [6.64, 0.28, 8.33], [0.0, 9.48, 8.62], [6.64, 7.76, 9.2], [0.0, 3.12, 9.32], [1.66, 10.02, 9.38], [1.67, 5.36, 9.29], [1.66, 3.62, 10.12], [1.66, 12.45, 10.3], [1.66, 7.05, 10.57], [0.0, 0.51, 10.6], [1.66, 1.82, 11.0], [1.66, 10.68, 11.16], [1.66, 8.87, 11.85], [1.66, 4.42, 11.89], [0.0, 11.05, 11.95], [3.32, 6.61, 11.89], [3.32, 4.83, 12.76], [0.0, 0.34, 12.78], [0.0, 8.37, 13.19], [1.66, 1.7, 13.19], [3.32, 3.06, 13.6], [0.0, 11.91, 13.63], [0.0, 10.14, 14.47], [0.0, 5.65, 14.49], [1.66, 12.32, 14.49], [1.66, 7.83, 14.51], [1.66, 6.07, 15.36], [1.66, 1.58, 15.38], [1.66, 9.61, 15.79], [0.0, 2.94, 15.79], [1.66, 4.3, 16.2], [1.66, 13.15, 16.22], [1.66, 11.38, 17.06], [1.66, 6.9, 17.09], [0.0, 0.23, 17.09], [3.32, 9.07, 17.11], [3.32, 7.31, 17.95], [0.0, 2.82, 17.97], [0.0, 10.85, 18.38], [1.66, 4.18, 18.38], [3.32, 5.55, 18.79], [0.0, 1.06, 18.82], [6.64, 12.61, 19.74], [6.63, 8.12, 19.68], [1.66, 1.48, 19.67], [1.66, 10.34, 19.72], [1.67, 8.55, 20.42], [1.65, 4.11, 20.65], [1.67, 12.1, 20.99], [6.63, 5.51, 20.94], [1.68, 6.81, 21.32], [1.67, 2.31, 21.39], [1.72, 0.51, 22.16], [1.7, 9.31, 22.17], [6.61, 2.55, 22.26], [3.32, 11.56, 22.58], [3.33, 9.78, 23.03], [0.02, 5.56, 23.23], [0.09, 0.26, 23.55], [1.68, 7.01, 23.42], [3.32, 8.22, 24.04], [6.56, 3.75, 23.76], [1.57, 3.27, 24.32], [1.68, 0.26, 24.91], [4.96, 6.36, 6.73], [4.99, 2.35, 7.01], [3.32, 2.12, 7.68], [3.32, 10.96, 7.5], [3.31, 5.93, 7.77], [4.98, 12.19, 8.15], [3.32, 0.28, 8.33], [3.32, 9.48, 8.62], [3.32, 7.76, 9.2], [3.32, 3.12, 9.32], [4.98, 10.02, 9.38], [4.99, 5.36, 9.29], [4.98, 3.62, 10.12], [4.98, 12.45, 10.3], [4.98, 7.05, 10.57], [3.32, 0.51, 10.6], [4.98, 1.82, 11.0], [4.98, 10.68, 11.16], [4.98, 8.87, 11.85], [4.98, 4.42, 11.89], [3.32, 11.05, 11.95], [6.64, 6.61, 11.89], [6.64, 4.83, 12.76], [3.32, 0.34, 12.78], [3.32, 8.37, 13.19], [4.98, 1.7, 13.19], [6.64, 3.06, 13.6], [3.32, 11.91, 13.63], [3.32, 10.14, 14.47], [3.32, 5.65, 14.49], [4.98, 12.32, 14.49], [4.98, 7.83, 14.51], [4.98, 6.07, 15.36], [4.98, 1.58, 15.38], [4.98, 9.61, 15.79], [3.32, 2.94, 15.79], [4.98, 4.3, 16.2], [4.98, 13.15, 16.22], [4.98, 11.38, 17.06], [4.98, 6.9, 17.09], [3.32, 0.23, 17.09], [6.64, 9.07, 17.11], [6.64, 7.31, 17.95], [3.32, 2.82, 17.97], [3.32, 10.85, 18.38], [4.98, 4.18, 18.38], [6.64, 5.55, 18.79], [3.32, 1.06, 18.82], [3.34, 12.6, 19.74], [3.34, 8.14, 19.66], [4.98, 1.46, 19.7], [4.99, 10.34, 19.73], [4.98, 8.55, 20.48], [4.99, 4.1, 20.63], [4.98, 12.08, 21.03], [3.34, 5.46, 20.96], [4.97, 6.84, 21.45], [4.95, 2.29, 21.39], [4.96, 0.48, 22.3], [4.98, 9.4, 22.19], [3.33, 2.63, 22.3], [0.04, 11.57, 22.53], [0.03, 9.78, 22.92], [3.29, 5.53, 23.29], [3.32, 0.2, 23.66], [4.99, 6.92, 23.68], [0.04, 8.28, 24.01], [3.3, 3.74, 23.9], [4.97, 3.39, 24.54], [5.11, 0.02, 24.95], [4.02, 5.32, 49.27], [2.16, 0.53, 49.17], [5.88, 3.46, 49.18], [0.7, 5.32, 47.52], [4.03, 1.99, 47.52], [2.37, 3.67, 45.93], [5.68, 0.32, 45.93], [4.02, 5.33, 44.33], [0.7, 1.99, 44.33], [2.36, 0.33, 42.74], [5.68, 3.66, 42.74], [0.7, 5.33, 41.16], [4.02, 1.99, 41.16], [2.36, 3.66, 39.58], [5.68, 0.33, 39.58], [4.02, 5.33, 37.98], [0.7, 1.99, 37.98], [2.36, 0.33, 36.39], [5.68, 3.66, 36.39], [0.7, 5.33, 34.81], [4.02, 1.99, 34.81], [2.36, 3.66, 33.23], [5.68, 0.33, 33.23], [4.02, 5.33, 31.63], [0.7, 1.99, 31.63], [2.28, 0.24, 29.99], [5.71, 3.64, 30.08], [0.69, 5.31, 28.52], [3.91, 2.06, 28.65], [2.76, 4.05, 27.12], [5.55, 0.38, 26.89], [1.1, 2.01, 26.49], [4.02, 11.99, 49.27], [2.16, 7.19, 49.17], [5.88, 10.12, 49.18], [0.7, 11.99, 47.52], [4.03, 8.66, 47.52], [2.37, 10.33, 45.93], [5.68, 6.98, 45.93], [4.02, 11.99, 44.33], [0.7, 8.66, 44.33], [2.36, 6.99, 42.74], [5.68, 10.33, 42.74], [0.7, 11.99, 41.16], [4.02, 8.66, 41.16], [2.36, 10.33, 39.58], [5.68, 6.99, 39.58], [4.02, 11.99, 37.98], [0.7, 8.66, 37.98], [2.36, 6.99, 36.39], [5.68, 10.33, 36.39], [0.7, 11.99, 34.81], [4.02, 8.66, 34.81], [2.36, 10.33, 33.23], [5.68, 6.99, 33.23], [4.02, 11.99, 31.63], [0.7, 8.66, 31.63], [2.35, 7.05, 30.01], [5.67, 10.31, 29.93], [0.73, 11.88, 28.29], [3.92, 8.73, 28.34], [2.5, 10.5, 26.54], [5.39, 6.69, 26.79], [0.62, 8.59, 26.64]], "relaxed_positions_A": [[1.64, 6.36, 6.73], [1.66, 2.35, 7.01], [0.0, 2.12, 7.68], [6.64, 10.96, 7.5], [6.63, 5.93, 7.77], [1.66, 12.19, 8.15], [6.64, 0.28, 8.33], [0.0, 9.48, 8.62], [6.64, 7.76, 9.2], [0.0, 3.12, 9.32], [1.66, 10.02, 9.38], [1.67, 5.36, 9.29], [1.66, 3.62, 10.12], [1.66, 12.45, 10.3], [1.66, 7.05, 10.57], [0.0, 0.51, 10.6], [1.66, 1.82, 11.0], [1.66, 10.68, 11.16], [1.66, 8.87, 11.85], [1.66, 4.42, 11.89], [0.0, 11.05, 11.95], [3.32, 6.61, 11.89], [3.32, 4.83, 12.76], [0.0, 0.34, 12.78], [0.0, 8.37, 13.19], [1.66, 1.7, 13.19], [3.32, 3.06, 13.6], [0.0, 11.91, 13.63], [0.0, 10.14, 14.47], [0.0, 5.65, 14.49], [1.66, 12.32, 14.49], [1.66, 7.83, 14.51], [1.66, 6.07, 15.36], [1.66, 1.58, 15.38], [1.66, 9.61, 15.79], [0.0, 2.94, 15.79], [1.66, 4.3, 16.2], [1.66, 13.15, 16.22], [1.66, 11.38, 17.06], [1.66, 6.9, 17.09], [0.0, 0.23, 17.09], [3.32, 9.07, 17.11], [3.32, 7.31, 17.95], [0.0, 2.82, 17.97], [0.0, 10.85, 18.38], [1.66, 4.18, 18.38], [3.32, 5.55, 18.79], [0.0, 1.06, 18.82], [6.62, 12.61, 19.68], [6.64, 8.13, 19.65], [1.66, 1.45, 19.67], [1.66, 10.32, 19.69], [1.67, 8.53, 20.42], [1.66, 4.07, 20.58], [1.67, 12.16, 20.95], [6.63, 5.42, 20.98], [1.67, 6.76, 21.29], [1.66, 2.25, 21.45], [1.65, 0.49, 22.24], [1.7, 9.2, 22.19], [6.62, 2.72, 22.18], [3.25, 11.46, 22.35], [3.35, 9.75, 23.0], [0.03, 5.55, 23.26], [0.03, -0.11, 23.75], [1.68, 7.02, 23.42], [3.34, 8.22, 24.06], [6.59, 3.72, 23.8], [1.59, 3.3, 24.41], [1.73, 0.09, 24.93], [4.96, 6.36, 6.73], [4.99, 2.35, 7.01], [3.32, 2.12, 7.68], [3.32, 10.96, 7.5], [3.31, 5.93, 7.77], [4.98, 12.19, 8.15], [3.32, 0.28, 8.33], [3.32, 9.48, 8.62], [3.32, 7.76, 9.2], [3.32, 3.12, 9.32], [4.98, 10.02, 9.38], [4.99, 5.36, 9.29], [4.98, 3.62, 10.12], [4.98, 12.45, 10.3], [4.98, 7.05, 10.57], [3.32, 0.51, 10.6], [4.98, 1.82, 11.0], [4.98, 10.68, 11.16], [4.98, 8.87, 11.85], [4.98, 4.42, 11.89], [3.32, 11.05, 11.95], [6.64, 6.61, 11.89], [6.64, 4.83, 12.76], [3.32, 0.34, 12.78], [3.32, 8.37, 13.19], [4.98, 1.7, 13.19], [6.64, 3.06, 13.6], [3.32, 11.91, 13.63], [3.32, 10.14, 14.47], [3.32, 5.65, 14.49], [4.98, 12.32, 14.49], [4.98, 7.83, 14.51], [4.98, 6.07, 15.36], [4.98, 1.58, 15.38], [4.98, 9.61, 15.79], [3.32, 2.94, 15.79], [4.98, 4.3, 16.2], [4.98, 13.15, 16.22], [4.98, 11.38, 17.06], [4.98, 6.9, 17.09], [3.32, 0.23, 17.09], [6.64, 9.07, 17.11], [6.64, 7.31, 17.95], [3.32, 2.82, 17.97], [3.32, 10.85, 18.38], [4.98, 4.18, 18.38], [6.64, 5.55, 18.79], [3.32, 1.06, 18.82], [3.35, 12.61, 19.68], [3.34, 8.14, 19.64], [4.98, 1.47, 19.67], [4.99, 10.32, 19.71], [4.98, 8.52, 20.48], [4.98, 4.08, 20.57], [4.99, 12.1, 21.04], [3.33, 5.4, 21.0], [4.98, 6.8, 21.43], [4.96, 2.25, 21.43], [4.98, 0.51, 22.29], [4.99, 9.34, 22.17], [3.32, 2.73, 22.24], [0.1, 11.47, 22.34], [0.02, 9.75, 22.92], [3.29, 5.52, 23.3], [3.38, -0.13, 23.74], [5.0, 6.9, 23.69], [0.04, 8.28, 24.04], [3.29, 3.71, 23.9], [4.97, 3.36, 24.5], [5.03, -1.1, 24.49], [4.21, 5.43, 49.35], [2.35, 0.63, 49.25], [6.07, 3.56, 49.26], [0.89, 5.43, 47.6], [4.21, 2.1, 47.6], [2.56, 3.77, 46.01], [5.86, 0.42, 46.01], [4.21, 5.43, 44.41], [0.89, 2.1, 44.41], [2.55, 0.43, 42.82], [5.87, 3.77, 42.82], [0.89, 5.43, 41.24], [4.21, 2.1, 41.24], [2.55, 3.77, 39.66], [5.87, 0.43, 39.66], [4.21, 5.43, 38.06], [0.89, 2.1, 38.06], [2.55, 0.43, 36.47], [5.87, 3.77, 36.47], [0.89, 5.43, 34.89], [4.21, 2.1, 34.89], [2.55, 3.77, 33.31], [5.87, 0.43, 33.31], [4.21, 5.43, 31.71], [0.89, 2.1, 31.71], [2.5, 0.38, 30.14], [5.94, 3.83, 30.22], [0.93, 5.35, 28.52], [4.31, 2.08, 28.79], [2.95, 3.99, 27.18], [5.74, 0.45, 27.04], [1.26, 1.97, 26.58], [4.21, 12.1, 49.35], [2.35, 7.3, 49.25], [6.07, 10.23, 49.26], [0.89, 12.09, 47.6], [4.21, 8.77, 47.6], [2.56, 10.44, 46.01], [5.86, 7.09, 46.01], [4.21, 12.1, 44.41], [0.89, 8.77, 44.41], [2.55, 7.1, 42.82], [5.87, 10.43, 42.82], [0.89, 12.1, 41.24], [4.21, 8.77, 41.24], [2.55, 10.43, 39.66], [5.87, 7.1, 39.66], [4.21, 12.1, 38.06], [0.89, 8.77, 38.06], [2.55, 7.1, 36.47], [5.87, 10.43, 36.47], [0.89, 12.1, 34.89], [4.21, 8.77, 34.89], [2.55, 10.43, 33.31], [5.87, 7.1, 33.31], [4.21, 12.1, 31.71], [0.89, 8.77, 31.71], [2.53, 7.13, 30.08], [5.84, 10.38, 30.04], [0.86, 12.09, 28.43], [4.07, 8.83, 28.39], [2.58, 10.56, 26.64], [5.52, 6.72, 26.81], [0.71, 8.67, 26.66]], "largest_force_eV_per_A": 0.039}, "notes_on_the_results": {"warnings": ["Alone, the slab of InGaO₃ has states deep in its gap, as a face that isn't fully reconstructed does. Its bare levels, the dipole and the work may therefore be far from a real surface's, and so may the line-up where the crystals hardly bond.", "HgCdTe₂'s bare levels, and so the dipole, are those of its partly filled plane, and may be far from a real surface's. So may the line-up, where the crystals hardly bond.", "In r²SCAN's narrower gaps the two crystals' bands overlap, so charge that passes between them may make the offsets too small.", "The joined cell has rearranged, moving an atom of Hg in HgCdTe₂ by 1.3 Å, and another search could end elsewhere.", "Alone, the slab of HgCdTe₂ has rearranged, moving an atom of Hg by 1.4 Å, much as in the joined cell. Its bare levels are that slab's, and the work is measured against it."]}, "run_times": ["structure search with the learned potential PET-MAD and D3 (204 atoms): 522 s on 16 vCPUs (AMD EPYC).", "r²SCAN+rVV10 potentials and edges of a bulk crystal in our DFT code, 2 runs (4 to 10 atoms): 4 to 6 s each on 16 vCPUs (AMD EPYC).", "HSE06 band edges of a bulk crystal in our DFT code, 2 runs (4 to 10 atoms): 8 s each on 16 vCPUs (AMD EPYC).", "r²SCAN+rVV10 relaxation of a slab in our DFT code, 4 runs (64 to 204 atoms): 69 to 3,564 s each on 16 vCPUs (AMD EPYC, Intel Xeon).", "r²SCAN+rVV10 single point of a slab in our DFT code, 3 runs (64 to 204 atoms): 52 to 337 s each on 16 vCPUs (AMD EPYC)."]}